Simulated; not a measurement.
{"formula": "Sc11Sb3O24", "space_group": "P1", "property": "band gap", "method": {"name": "HSE06, without phonons or spin–orbit coupling, but for the values that name the coupling", "program": "dft", "known_error": "In our tests on crystals other than halides to which it gave 4 to 6 eV, HSE06 missed 14 measured band gaps by 0.4 eV on average, nearly always too narrow, and 28 edges of absorption by as much, either way."}, "notes": ["The change that spin–orbit coupling makes to the gap is from HSE06 made self-consistent with it."], "values": {"band_gap_eV": 4.72, "gap_type": "direct", "valence_top_at": "Γ", "conduction_bottom_at": "Γ", "least_direct_gap_eV": 4.72, "band_gap_with_spin_orbit_eV": 4.72, "least_direct_gap_with_spin_orbit_eV": 4.72}, "structure": {"cell": {"a": 7.86, "b": 7.888, "c": 7.935, "alpha": 71.56, "beta": 72.62, "gamma": 72.35}, "sites": [["Sc", "1a", 0, 0, 0], ["Sc", "1a", 0.0212, 0.7953, 0.6691], ["Sc", "1a", 0.1818, 0.3536, 0.8816], ["Sc", "1a", 0.218, 0.1567, 0.5544], ["Sc", "1a", 0.3196, 0.9736, 0.214], ["Sc", "1a", 0.5068, 0.5031, 0.4774], ["Sc", "1a", 0.5388, 0.287, 0.1694], ["Sc", "1a", 0.6856, 0.8661, 0.377], ["Sc", "1a", 0.7216, 0.6536, 0.0587], ["Sc", "1a", 0.8344, 0.4632, 0.6965], ["Sc", "1a", 0.895, 0.1862, 0.3487], ["Sb", "1a", 0.1105, 0.583, 0.2764], ["Sb", "1a", 0.4028, 0.6781, 0.8335], ["Sb", "1a", 0.6076, 0.0784, 0.7726], ["O", "1a", 0.0234, 0.3567, 0.4059], ["O", "1a", 0.0244, 0.2385, 0.7824], ["O", "1a", 0.1006, 0.1696, 0.1088], ["O", "1a", 0.1154, 0.9936, 0.4566], ["O", "1a", 0.1883, 0.8123, 0.1583], ["O", "1a", 0.2029, 0.8896, 0.781], ["O", "1a", 0.2497, 0.5113, 0.0394], ["O", "1a", 0.2905, 0.581, 0.6917], ["O", "1a", 0.3346, 0.4387, 0.3627], ["O", "1a", 0.3819, 0.2088, 0.6888], ["O", "1a", 0.4405, 0.0706, 0.364], ["O", "1a", 0.4739, 0.1585, 0.9992], ["O", "1a", 0.5187, 0.8399, 0.9004], ["O", "1a", 0.5278, 0.7498, 0.2784], ["O", "1a", 0.5973, 0.6721, 0.6063], ["O", "1a", 0.6058, 0.4923, 0.9364], ["O", "1a", 0.6953, 0.3051, 0.6351], ["O", "1a", 0.6965, 0.4086, 0.2594], ["O", "1a", 0.7481, 0.9874, 0.5529], ["O", "1a", 0.7803, 0.0863, 0.1882], ["O", "1a", 0.8282, 0.9356, 0.8676], ["O", "1a", 0.8881, 0.7168, 0.1847], ["O", "1a", 0.9379, 0.5627, 0.8614], ["O", "1a", 0.9737, 0.6612, 0.503]], "relaxed_in": "r²SCAN", "starting_structure": "a guess, made by putting other elements into another crystal's structure, and relaxing or resizing it with learned potentials"}, "ground_state": {"method": "r²SCAN", "program": "dft", "energy_above_hull_meV_per_atom": 0, "band_gap_eV": 3.65, "band_gap_with_spin_orbit_eV": 3.65, "magnetic_order": "none"}, "run_times": {"this_property": ["HSE06 single point with band energies (38 atoms, 12 k-points, bands at 8 k-points): 72 s on 16 vCPUs (AMD EPYC).", "HSE06 single point (38 atoms, 12 k-points): 31 s on 16 vCPUs (AMD EPYC).", "HSE06+SOC single point (38 atoms, 12 k-points): 2.9 min on 32 vCPUs (AMD EPYC).", "Together these used 2.0 vCPU-hours."]}}